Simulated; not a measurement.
{"formula": "SrTaF6", "space_group": "R-3m", "property": "magnetic ordering temperature, exchange couplings and magnons", "method": {"name": "r²SCAN fit to collinear orders' energies, with a classical Monte Carlo", "program": "The DFT code and UppASD 6.0.2", "known_error": "On insulators in our tests, it came within a quarter of the measured ordering temperature for 8 of 17, and was mostly too high."}, "notes": ["These values belong to the calculated collinear order, which may well not be the real one, and another order would have others.", "The couplings are from the energies of collinear orders, with the relaxed crystal held. 14 runs were made, in cells of up to 32 atoms. The k-meshes have 12 to 30 points.", "The model leaves out anisotropy, which can hold a collinear order against a small gain.", "The Curie–Weiss temperature is much rougher than an ordering temperature, and can have the wrong sign where couplings compete.", "A coupling's neighbours are the number of such pairs that an atom of its first site has, on average.", "With the same couplings, quantum spins S would have mean-field and Curie–Weiss temperatures (S + 1)/S times as large as these classical ones.", "The values leave out spin–orbit coupling.", "The remaining notes are on the crystal's structure and ground state.", "With spin–orbit coupling a gap in r²SCAN is usually too narrow, so it needn't be nearer the real one than the gap without.", "The magnetic orders were compared without spin–orbit coupling, which is strong on Ta, and can change which is lowest.", "r²SCAN can choose the wrong magnetic order, or give one to a crystal that really has none."], "caution": "Some of these results are doubtful; see the notes after them.", "structure": {"cell": {"a": 6.412, "c": 14.195}, "sites": [["Sr", "3a", 0, 0, 0], ["Ta", "3b", 0, 0, 0.5], ["F", "18h", 0.1536, 0.8464, 0.5711]], "relaxed_in": "r²SCAN", "starting_structure": "a guess, made by putting other elements into a known structure and scaling its cell"}, "values": {"neel_temperature_K": null, "mean_field_temperature_K": null, "curie_weiss_temperature_K": -2.0, "model_keeps_the_order": false, "magnon_bandwidth_meV": null, "mean_spins_with_what_they_induce_μB": {"Ta": 1.0}, "chief_couplings": [{"pair": "Ta–Ta", "distance_Å": 6.01, "neighbours": 6, "spins": "33% opposed", "J_meV": -0.02}, {"pair": "Ta–Ta", "distance_Å": 6.41, "neighbours": 6, "spins": "67% opposed", "J_meV": -0.05}, {"pair": "Ta–Ta", "distance_Å": 8.79, "neighbours": 2, "spins": "opposed", "J_meV": -0.02}]}, "ground_state": {"method": "r²SCAN", "program": "dft", "energy_above_hull_meV_per_atom": 143, "magnetic_order": "antiferromagnetic", "kind_of_order_is_decided_in_this_method": false}, "notes_on_the_results": {"notes": ["They are fitted to E = −Σ J e·e over pairs of unit vectors, so a positive J favours parallel spins. There are 5 couplings, out to 8.8 Å, which take in those of longer bonds. The fit misses the energies by 0.00 meV per spin, where those energies span 0.31 meV per spin.", "All of one atom's couplings add up to: Ta +0.10 meV. In such a sum each counts as positive where it favours this order. In the model, parallel spins lie 0.31 meV per spin above this order, with the structure held.", "Cooled in UppASD, the model ends in a spiral or canted state, 0.06 meV per spin below this order. That gain is 52.3% of the cooled state's energy. In that state the Ta–Ta pairs at 6.41 Å that are parallel in this order have a mean cosine of −0.81, and the Ta–Ta pairs at 6.41 Å that are opposed in this order have a mean cosine of −0.31.", "In a classical Monte Carlo (UppASD) the cooled state orders at 0.50 K, against 0.84 K in mean field. Since that state isn't the collinear order that was calculated, neither of its temperatures is given as a value.", "The remaining notes are on the crystal's structure and ground state.", "The crystal's relaxation began in space group Fm-3m with 8 atoms in the primitive cell, and didn't keep that symmetry.", "The magnetic order is undecided, since the lowest states are too close to rank with confidence.", "The gap depends on the order: in r²SCAN and on the same k-points, another state, with a net moment of 1.0 μB per formula unit, has a gap that is 0.08 eV narrower.", "Without a U, the gap in r²SCAN of a compound with moments on an open d shell can be several times too narrow."]}, "run_times": {"this_property": ["r²SCAN single point, 2 runs (16 atoms, 30 k-points, spin-polarised): 18 s each on 4 vCPUs (AMD EPYC).", "r²SCAN single point, 12 runs (32 atoms, spin-polarised): from 8 s to 16 s (both of those: 15 k-points) on 16 vCPUs (AMD EPYC), summing to 2.3 min.", "UppASD, classical Heisenberg Monte Carlo temperature scan with the model's ground state (2 spins and 14 couplings per cell, supercells of some thousands of spins): 33 s on 16 vCPUs (AMD EPYC).", "Together these used 47 vCPU-minutes."]}}